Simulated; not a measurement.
{"material": "F-43m CdTe(110) on P2₁/m Y₂S₃(10-1)", "family": "junctions of semiconductors and insulators", "design": {"substrate": "Y2S3", "film": "CdTe", "fit": 1}, "method": "One abrupt interface between two stoichiometric slabs in vacuum, at 0 K, with the film strained to the substrate. Indices are on the axes of each space group's standard setting. Each crystal was relaxed beforehand in r²SCAN+rVV10 in VASP. The learned potential PET-MAD ranked its faces and endings, and with D3 chose the arrangement, and but for magnetic metals and some other magnets set the film's thinning and inner displacements and each slab's far face, which DFT holds as they are. r²SCAN+rVV10 in our DFT code (PAW, 480 eV, dipole correction) relaxed up to 6 Å on each side of the interface, and the same atoms of each slab alone, for up to three pairs of endings. The values are those of the pair with the highest work of separation less the cost of its two cuts, which is the potential's less what the bare slabs gain in DFT. Band edges are those of the unstrained bulk crystals in HSE06, plus any spin–orbit shift from r²SCAN in VASP, lined up by the atoms' potentials in each slab's middle, and followed to the interface along any field there.", "check_against_measurements": {"summary": "The valence offsets were compared with published measurements on 103 pairs, whatever face was measured, and the conduction offsets on 40, many of them derived from measured gaps. They were 0.91 and 0.93 eV off (root mean square). Half of the valence offsets were within 0.38 eV, but 19 missed by over 1 eV, and the worst by 3.9 eV. Sorted afterwards, those with a face that is said to be made neutral by a partly filled plane, or with a warning of a field, did no better than predicting no change, and those with a gap of over 6 eV were about 1.2 eV off. The work and the dipole are unchecked. About a fifth of the library was added after this comparison: most of its magnets, ordered alloys and semimetals, every crystal of over 24 atoms, and those with Pr, Nd or a noble gas.", "properties": {"valence offset": {"bar": "missed, with a mean error in a change of 0.92 eV, against a bar of 0.35 and 1.76 for predicting no change", "least_change_taken_as_resolved": "0.95 eV"}, "conduction offset": {"bar": "missed, with a mean error in a change of 0.70 eV, against a bar of 0.35 and 1.42 for predicting no change", "least_change_taken_as_resolved": "0.95 eV"}}}, "known_limit": "Our DFT code often warns that a k-mesh, which is shifted off Γ, lacks the crystal's symmetry. For 107 bulk crystals with that warning, the HSE06 gaps were within 0.1 eV of VASP's. Its effect on the slabs is untested.", "warnings": ["Only those faces of Y₂S₃ that have small cells were tried, so it may have one of lower energy.", "Nothing tests how far the two crystals would react in time, or whether this interface could be grown. Other faces, endings or oxygen contents can give very different values."], "caution": "Some of these results are doubtful; see the notes after them.", "substrate": {"formula": "Y2S3", "space_group": "P2_1/m", "lattice_lengths_A": [10.176, 4.015, 17.565], "face": "(10-1)", "cells_in_the_ending": 1, "outer_planes_before_relaxing": "YS, S at 0.5 Å, Y at 1.6 Å, YS₂ at 2.2 Å", "on_the_relaxed_bare_face": "each element's outermost atom lies at a depth of 0.0 Å for S and 0.3 Å for Y", "hse06_gap_eV": 2.34, "r2scan_rvv10_gap_without_spin_orbit_coupling_eV": 1.82, "spin_orbit_coupling_included": true, "bare_ionisation_energy_eV": 5.63, "bare_electron_affinity_eV": 3.29}, "film": {"formula": "CdTe", "space_group": "F-43m", "lattice_lengths_A": [6.527, 6.527, 6.527], "face": "(110)", "cells_in_the_ending": 1, "outer_planes_before_relaxing": "CdTe, CdTe at 2.3 Å", "on_the_relaxed_bare_face": "each element's outermost atom lies at a depth of 0.0 Å for Te and 0.8 Å for Cd", "note": "The lattice lengths are the unstrained crystal's, and the bare levels the strained film's.", "hse06_gap_eV": 1.29, "r2scan_rvv10_gap_without_spin_orbit_coupling_eV": 1.17, "spin_orbit_coupling_included": true, "bare_ionisation_energy_eV": 5.45, "bare_electron_affinity_eV": 4.16}, "fit": "5 cells of CdTe(110) on 2 of Y₂S₃(10-1), with [1-12] along [010], in 152.0 Å² and 220 atoms; the film is strained by +4.1% and −3.0% in the plane and −1.0% along its normal", "values": {"valence_offset_eV": 0.47, "conduction_offset_eV": -0.58, "work_of_separation_J_per_m2": 0.4, "shortest_distance_across_A": 2.52, "interface_dipole_eV": 0.29, "alignment": "straddling (type I), with the lower conduction edge in CdTe and the higher valence edge in CdTe"}, "standard_errors": {}, "definitions": {"valence_offset_eV": "The film's valence edge less the substrate's.", "conduction_offset_eV": "The film's conduction edge less the substrate's.", "work_of_separation_J_per_m2": "The energy to part the interface into two relaxed slabs, with the film still strained.", "shortest_distance_across_A": "The shortest distance between an atom of the substrate and one of the film.", "interface_dipole_eV": "How far joining raises the film's levels against the substrate's, from where a common vacuum level puts them."}, "search": ["the learned potential PET-MAD, with D3's dispersion, relaxed 32 placings of 2 pairs of endings, and has a work of separation of 0.43 J/m² for this one", "Y₂S₃ ends, before relaxing and in one cell of its face, in YS, S at 0.5 Å, Y at 1.6 Å, YS₂ at 2.2 Å", "CdTe ends, before relaxing and in one cell of its face, in CdTe, CdTe at 2.3 Å"], "other_endings": ["in the same DFT with Y₂S₃ ending in S, Y at 0.7 Å, YS at 1.6 Å, S at 2.3 Å (the cut goes through a plane of S₂, and leaves it partly filled, with S), which ranks 0.05 J/m² behind: valence offset −0.05 eV, conduction offset −1.10 eV, dipole −0.29 eV and work of separation 0.23 J/m², with a bare ionisation energy of 5.69 eV for Y₂S₃ and Cd–S nearest across (its joined cell's furthest atom, of Y, moved 0.95 Å)"], "bonding": "shortest distance across 2.52 Å (Cd–S, the film's atom first); contacts within 1.17 times their covalent radii and 0.7 Å of both atoms' shortest: Cd–S 2.6 per nm² at 2.52–2.78 Å, Te–Y 3.9 per nm² at 3.11–3.82 Å", "structure": {"cell_A": [[-8.029, 0.0, 0.0], [-4.015, -18.925, 0.0], [0.0, 0.0, 56.0]], "symbols": "S Y S Y S S Y S Y S S S Y Y S S Y Y S S S Y S Y S S Y S Y S S Y S Y S S Y S Y S S S Y Y S S Y Y S S S Y S Y S S Y S Y S S Y S Y S S Y S Y S S S Y Y S S Y Y S S S Y S Y S S Y S Y S S Y S Y S S Y S Y S S S Y Y S S Y Y S S S Y S Y S S Y S Y S Cd Te Cd Te Cd Te Cd Te Cd Te Cd Te Cd Te Cd Te Cd Te Cd Te Cd Te Cd Te Cd Te Cd Te Cd Te Cd Te Cd Te Cd Te Cd Te Cd Te Cd Te Cd Te Cd Te Cd Te Cd Te Cd Te Cd Te Cd Te Cd Te Cd Te Cd Te Cd Te Cd Te Cd Te Cd Te Cd Te Cd Te Cd Te Cd Te Cd Te Cd Te Cd Te Cd Te Cd Te Cd Te Cd Te Cd Te Cd Te Cd Te Cd Te", "substrate_atoms": 120, "positions_from_the_learned_potential_A": [[-7.03, -10.72, 7.21], [-7.03, -13.32, 7.51], [-7.02, -15.99, 7.35], [-5.02, -9.36, 8.56], [-5.02, -13.45, 9.04], [-7.03, -7.56, 8.89], [-5.02, -16.26, 9.17], [-7.02, -2.81, 10.05], [-7.03, -5.41, 10.59], [-7.03, -15.44, 10.91], [-5.02, -10.67, 10.92], [-5.02, -18.3, 11.11], [-5.02, -13.6, 11.77], [-5.02, -2.07, 11.7], [-5.02, -4.75, 12.13], [-7.03, -7.42, 12.49], [-7.02, -10.07, 12.61], [-7.02, -17.53, 12.85], [-7.03, -12.71, 13.25], [-7.03, -1.36, 13.61], [-5.02, -15.56, 13.65], [-5.02, -6.6, 14.08], [-5.02, -9.5, 14.5], [-7.03, -14.58, 15.36], [-5.02, -4.11, 15.4], [-7.03, -17.53, 15.65], [-7.03, -2.48, 16.11], [-7.03, -6.84, 16.18], [-7.03, -9.56, 16.48], [-7.03, -12.18, 16.68], [-5.02, -14.84, 17.19], [-5.02, -17.46, 17.39], [-5.02, -1.25, 17.68], [-5.02, -5.62, 17.75], [-5.02, -9.49, 18.21], [-7.03, -3.99, 18.47], [-5.02, -12.44, 18.5], [-7.03, -17.52, 19.37], [-7.03, -1.49, 19.79], [-7.03, -11.46, 20.21], [-5.02, -6.73, 20.26], [-5.02, -14.33, 20.63], [-5.04, -9.48, 20.97], [-5.0, -16.95, 21.23], [-5.02, -0.72, 21.32], [-7.09, -3.4, 21.7], [-7.03, -6.08, 22.14], [-7.01, -13.4, 22.23], [-7.08, -8.72, 22.67], [-6.97, -16.33, 22.93], [-5.07, -11.47, 22.92], [-5.01, -2.83, 23.15], [-5.01, -5.36, 23.8], [-6.91, -10.51, 24.77], [-4.97, -0.67, 24.67], [-6.81, -13.3, 25.05], [-6.98, -17.87, 25.13], [-4.88, -8.99, 25.62], [-4.99, -14.14, 26.78], [-5.03, -16.72, 26.62], [-3.01, -10.72, 7.21], [-3.01, -13.32, 7.51], [-11.04, -15.99, 7.35], [-9.04, -9.36, 8.56], [-9.03, -13.45, 9.04], [-3.02, -7.56, 8.89], [-9.03, -16.26, 9.17], [-3.01, -2.81, 10.05], [-3.01, -5.41, 10.59], [-11.04, -15.44, 10.91], [-9.03, -10.67, 10.92], [-9.03, -18.3, 11.11], [-9.03, -13.6, 11.77], [-1.0, -2.07, 11.7], [-9.04, -4.75, 12.13], [-3.01, -7.42, 12.49], [-3.01, -10.07, 12.61], [-11.04, -17.53, 12.85], [-3.01, -12.71, 13.25], [-3.01, -1.36, 13.61], [-9.03, -15.56, 13.65], [-9.03, -6.6, 14.08], [-9.03, -9.5, 14.5], [-11.04, -14.58, 15.36], [-1.0, -4.11, 15.4], [-11.04, -17.53, 15.65], [-3.01, -2.48, 16.11], [-3.01, -6.84, 16.18], [-3.01, -9.56, 16.48], [-3.01, -12.18, 16.68], [-9.03, -14.84, 17.19], [-9.03, -17.46, 17.39], [-1.0, -1.25, 17.68], [-9.03, -5.62, 17.75], [-9.03, -9.49, 18.21], [-3.01, -3.99, 18.47], [-9.03, -12.44, 18.5], [-11.04, -17.52, 19.37], [-3.01, -1.49, 19.79], [-3.01, -11.46, 20.21], [-9.03, -6.73, 20.26], [-9.02, -14.35, 20.65], [-9.02, -9.52, 20.96], [-9.03, -16.96, 21.29], [-1.01, -0.68, 21.49], [-2.95, -3.39, 21.69], [-3.0, -6.06, 22.13], [-3.02, -13.41, 22.15], [-2.97, -8.71, 22.56], [-11.06, -16.43, 23.0], [-9.01, -11.63, 23.06], [-1.01, -2.81, 23.33], [-9.03, -5.37, 23.85], [-3.08, -10.51, 24.54], [-0.96, -0.87, 25.3], [-3.38, -13.37, 24.89], [-10.94, -17.89, 25.31], [-9.21, -10.8, 26.47], [-9.17, -13.49, 26.12], [-8.9, -16.14, 25.89], [-3.83, -4.92, 47.96], [-6.2, -3.77, 48.79], [-1.79, -0.81, 46.4], [-2.05, -3.64, 46.27], [-3.46, -4.64, 44.03], [-6.1, -3.68, 44.03], [-7.47, -4.64, 41.75], [-2.09, -3.68, 41.75], [-3.46, -4.64, 39.46], [-6.1, -3.68, 39.46], [-1.85, -0.85, 37.18], [-2.09, -3.68, 37.18], [-3.46, -4.64, 34.89], [-6.1, -3.68, 34.89], [-1.85, -0.85, 32.61], [-2.09, -3.68, 32.61], [-3.39, -4.61, 30.19], [-6.12, -3.76, 30.31], [-1.93, -1.14, 27.91], [-2.36, -3.86, 27.69], [-9.45, -8.7, 47.96], [-3.79, -7.55, 48.79], [-7.41, -4.59, 46.4], [-7.67, -7.43, 46.27], [-9.08, -8.42, 44.03], [-3.7, -7.46, 44.03], [-5.06, -8.42, 41.75], [-7.71, -7.46, 41.75], [-9.08, -8.42, 39.46], [-3.7, -7.46, 39.46], [-7.47, -4.64, 37.18], [-7.71, -7.46, 37.18], [-9.08, -8.42, 34.89], [-3.7, -7.46, 34.89], [-7.47, -4.64, 32.61], [-7.71, -7.46, 32.61], [-8.98, -8.11, 30.18], [-3.75, -7.48, 30.23], [-7.94, -4.81, 28.49], [-7.93, -7.45, 27.71], [-7.04, -12.49, 47.96], [-9.41, -11.34, 48.79], [-5.01, -8.38, 46.4], [-5.26, -11.21, 46.27], [-6.67, -12.21, 44.03], [-9.32, -11.25, 44.03], [-2.65, -12.21, 41.75], [-5.3, -11.25, 41.75], [-6.67, -12.21, 39.46], [-9.32, -11.25, 39.46], [-5.06, -8.42, 37.18], [-5.3, -11.25, 37.18], [-6.67, -12.21, 34.89], [-9.32, -11.25, 34.89], [-5.06, -8.42, 32.61], [-5.3, -11.25, 32.61], [-6.72, -12.27, 30.43], [-9.16, -10.92, 30.67], [-5.31, -8.29, 28.02], [-5.5, -11.36, 28.11], [-4.63, -16.27, 47.96], [-7.01, -15.12, 48.79], [-2.6, -12.16, 46.4], [-10.88, -15.0, 46.27], [-4.26, -15.99, 44.03], [-6.91, -15.03, 44.03], [-8.27, -15.99, 41.75], [-10.92, -15.03, 41.75], [-4.26, -15.99, 39.46], [-6.91, -15.03, 39.46], [-2.65, -12.21, 37.18], [-10.92, -15.03, 37.18], [-4.26, -15.99, 34.89], [-6.91, -15.03, 34.89], [-2.65, -12.21, 32.61], [-10.92, -15.03, 32.61], [-4.25, -16.15, 30.39], [-6.85, -15.08, 30.26], [-2.74, -11.25, 28.5], [-10.64, -14.27, 28.76], [-6.24, -1.13, 47.96], [-4.6, -18.91, 48.79], [-8.22, -15.95, 46.4], [-8.47, -18.78, 46.27], [-5.87, -0.85, 44.03], [-4.5, -18.82, 44.03], [-1.85, -0.85, 41.75], [-8.51, -18.82, 41.75], [-5.87, -0.85, 39.46], [-4.5, -18.82, 39.46], [-8.27, -15.99, 37.18], [-8.51, -18.82, 37.18], [-5.87, -0.85, 34.89], [-4.5, -18.82, 34.89], [-8.27, -15.99, 32.61], [-8.51, -18.82, 32.61], [-5.92, -0.97, 30.44], [-4.56, -18.93, 30.18], [-8.64, -16.34, 28.49], [-4.68, -0.11, 28.08]], "relaxed_positions_A": [[-7.03, -10.72, 7.21], [-7.03, -13.32, 7.51], [-7.02, -15.99, 7.35], [-5.02, -9.36, 8.56], [-5.02, -13.45, 9.04], [-7.03, -7.56, 8.89], [-5.02, -16.26, 9.17], [-7.02, -2.81, 10.05], [-7.03, -5.41, 10.59], [-7.03, -15.44, 10.91], [-5.02, -10.67, 10.92], [-5.02, -18.3, 11.11], [-5.02, -13.6, 11.77], [-5.02, -2.07, 11.7], [-5.02, -4.75, 12.13], [-7.03, -7.42, 12.49], [-7.02, -10.07, 12.61], [-7.02, -17.53, 12.85], [-7.03, -12.71, 13.25], [-7.03, -1.36, 13.61], [-5.02, -15.56, 13.65], [-5.02, -6.6, 14.08], [-5.02, -9.5, 14.5], [-7.03, -14.58, 15.36], [-5.02, -4.11, 15.4], [-7.03, -17.53, 15.65], [-7.03, -2.48, 16.11], [-7.03, -6.84, 16.18], [-7.03, -9.56, 16.48], [-7.03, -12.18, 16.68], [-5.02, -14.84, 17.19], [-5.02, -17.46, 17.39], [-5.02, -1.25, 17.68], [-5.02, -5.62, 17.75], [-5.02, -9.49, 18.21], [-7.03, -3.99, 18.47], [-5.02, -12.44, 18.5], [-7.03, -17.52, 19.37], [-7.03, -1.49, 19.79], [-7.03, -11.46, 20.21], [-5.02, -6.73, 20.26], [-5.02, -14.33, 20.62], [-5.04, -9.48, 20.96], [-5.0, -16.96, 21.22], [-5.02, -0.72, 21.33], [-7.1, -3.42, 21.67], [-7.03, -6.09, 22.15], [-7.01, -13.4, 22.21], [-7.08, -8.73, 22.67], [-6.98, -16.34, 22.93], [-5.06, -11.48, 22.94], [-5.03, -2.82, 23.12], [-5.02, -5.36, 23.82], [-6.91, -10.51, 24.76], [-4.99, -0.68, 24.68], [-6.81, -13.32, 25.05], [-6.99, -17.89, 25.11], [-4.87, -8.97, 25.59], [-5.0, -14.15, 26.77], [-5.03, -16.74, 26.63], [-3.01, -10.72, 7.21], [-3.01, -13.32, 7.51], [-11.04, -15.99, 7.35], [-9.04, -9.36, 8.56], [-9.03, -13.45, 9.04], [-3.02, -7.56, 8.89], [-9.03, -16.26, 9.17], [-3.01, -2.81, 10.05], [-3.01, -5.41, 10.59], [-11.04, -15.44, 10.91], [-9.03, -10.67, 10.92], [-9.03, -18.3, 11.11], [-9.03, -13.6, 11.77], [-1.0, -2.07, 11.7], [-9.04, -4.75, 12.13], [-3.01, -7.42, 12.49], [-3.01, -10.07, 12.61], [-11.04, -17.53, 12.85], [-3.01, -12.71, 13.25], [-3.01, -1.36, 13.61], [-9.03, -15.56, 13.65], [-9.03, -6.6, 14.08], [-9.03, -9.5, 14.5], [-11.04, -14.58, 15.36], [-1.0, -4.11, 15.4], [-11.04, -17.53, 15.65], [-3.01, -2.48, 16.11], [-3.01, -6.84, 16.18], [-3.01, -9.56, 16.48], [-3.01, -12.18, 16.68], [-9.03, -14.84, 17.19], [-9.03, -17.46, 17.39], [-1.0, -1.25, 17.68], [-9.03, -5.62, 17.75], [-9.03, -9.49, 18.21], [-3.01, -3.99, 18.47], [-9.03, -12.44, 18.5], [-11.04, -17.52, 19.37], [-3.01, -1.49, 19.79], [-3.01, -11.46, 20.21], [-9.03, -6.73, 20.26], [-9.02, -14.35, 20.64], [-9.02, -9.52, 20.95], [-9.03, -16.97, 21.29], [-1.01, -0.69, 21.49], [-2.96, -3.41, 21.67], [-3.01, -6.07, 22.14], [-3.02, -13.4, 22.14], [-2.97, -8.71, 22.57], [-11.06, -16.43, 23.0], [-9.01, -11.64, 23.06], [-1.02, -2.82, 23.31], [-9.04, -5.38, 23.86], [-3.07, -10.52, 24.53], [-0.98, -0.89, 25.3], [-3.37, -13.38, 24.9], [-10.95, -17.89, 25.29], [-9.21, -10.8, 26.5], [-9.17, -13.49, 26.15], [-8.91, -16.14, 25.87], [-3.83, -4.93, 47.98], [-6.2, -3.78, 48.81], [-1.79, -0.81, 46.43], [-2.05, -3.65, 46.29], [-3.46, -4.64, 44.05], [-6.1, -3.68, 44.05], [-7.47, -4.64, 41.77], [-2.09, -3.68, 41.77], [-3.46, -4.64, 39.48], [-6.1, -3.68, 39.48], [-1.85, -0.86, 37.2], [-2.09, -3.68, 37.2], [-3.46, -4.64, 34.91], [-6.1, -3.68, 34.91], [-1.85, -0.86, 32.63], [-2.09, -3.68, 32.63], [-3.38, -4.63, 30.22], [-6.1, -3.77, 30.34], [-1.92, -1.1, 27.91], [-2.33, -3.84, 27.76], [-9.45, -8.71, 47.98], [-3.79, -7.56, 48.81], [-7.41, -4.6, 46.43], [-7.67, -7.44, 46.29], [-9.08, -8.43, 44.05], [-3.69, -7.47, 44.05], [-5.06, -8.43, 41.77], [-7.71, -7.47, 41.77], [-9.08, -8.43, 39.48], [-3.69, -7.47, 39.48], [-7.47, -4.64, 37.2], [-7.71, -7.47, 37.2], [-9.08, -8.43, 34.91], [-3.69, -7.47, 34.91], [-7.47, -4.64, 32.63], [-7.71, -7.47, 32.63], [-8.98, -8.11, 30.19], [-3.75, -7.5, 30.24], [-7.9, -4.83, 28.49], [-7.92, -7.46, 27.73], [-7.04, -12.5, 47.98], [-9.41, -11.35, 48.81], [-5.0, -8.38, 46.43], [-5.26, -11.22, 46.29], [-6.67, -12.21, 44.05], [-9.31, -11.25, 44.05], [-2.65, -12.21, 41.77], [-5.3, -11.25, 41.77], [-6.67, -12.21, 39.48], [-9.31, -11.25, 39.48], [-5.06, -8.43, 37.2], [-5.3, -11.25, 37.2], [-6.67, -12.21, 34.91], [-9.31, -11.25, 34.91], [-5.06, -8.43, 32.63], [-5.3, -11.25, 32.63], [-6.72, -12.28, 30.44], [-9.16, -10.92, 30.69], [-5.29, -8.31, 28.0], [-5.52, -11.36, 28.12], [-4.63, -16.28, 47.98], [-7.0, -15.13, 48.81], [-2.6, -12.17, 46.43], [-10.88, -15.01, 46.29], [-4.26, -16.0, 44.05], [-6.91, -15.04, 44.05], [-8.27, -16.0, 41.77], [-10.92, -15.04, 41.77], [-4.26, -16.0, 39.48], [-6.91, -15.04, 39.48], [-2.65, -12.21, 37.2], [-10.92, -15.04, 37.2], [-4.26, -16.0, 34.91], [-6.91, -15.04, 34.91], [-2.65, -12.21, 32.63], [-10.92, -15.04, 32.63], [-4.24, -16.15, 30.38], [-6.86, -15.09, 30.28], [-2.76, -11.26, 28.51], [-10.65, -14.29, 28.77], [-6.24, -1.14, 47.98], [-4.6, -18.92, 48.81], [-8.22, -15.95, 46.43], [-8.47, -18.79, 46.29], [-5.86, -0.86, 44.05], [-4.5, -18.82, 44.05], [-1.85, -0.86, 41.77], [-8.51, -18.82, 41.77], [-5.86, -0.86, 39.48], [-4.5, -18.82, 39.48], [-8.27, -16.0, 37.2], [-8.51, -18.82, 37.2], [-5.86, -0.86, 34.91], [-4.5, -18.82, 34.91], [-8.27, -16.0, 32.63], [-8.51, -18.82, 32.63], [-5.93, -0.98, 30.46], [-4.55, -18.93, 30.21], [-8.64, -16.34, 28.47], [-4.66, -0.13, 28.13]], "largest_force_eV_per_A": 0.071}, "notes_on_the_results": {"warnings": ["The joined cell has rearranged, moving an atom of S in Y₂S₃ by 2.1 Å, and another search could end elsewhere."]}, "run_times": ["structure search with the learned potential PET-MAD and D3 (220 atoms): 348 s on 16 vCPUs (AMD EPYC).", "r²SCAN+rVV10 potentials and edges of a bulk crystal in our DFT code, 2 runs (2 to 30 atoms): 4 to 10 s each on 16 vCPUs (AMD EPYC).", "HSE06 band edges of a bulk crystal in our DFT code (30 atoms): 9 s on 60 vCPUs (AMD EPYC).", "HSE06 band edges of a bulk crystal in our DFT code (2 atoms): 9 s on 16 vCPUs (AMD EPYC).", "r²SCAN+rVV10 relaxation of a slab in our DFT code, 5 runs (100 to 220 atoms): 91 to 2,068 s each on 16 vCPUs (AMD EPYC, Intel Xeon).", "r²SCAN+rVV10 single point of a slab in our DFT code, 2 runs (220 atoms): 384 to 870 s each on 60 vCPUs (AMD EPYC, Intel Xeon).", "r²SCAN+rVV10 single point of a slab in our DFT code, 3 runs (100 to 120 atoms): 117 to 323 s each on 16 vCPUs (Intel Xeon)."]}